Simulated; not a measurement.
{"formula": "Nb5Al4", "space_group": "P6_3/mcm", "property": "plasma frequency and Fermi velocity", "method": {"name": "r²SCAN", "program": "The DFT code and BoltzTraP2 26.3.1", "known_error": "In our tests on 28 metals, its plasma frequencies missed the measured ones by 13% in the median and were mostly too high, most of all in the magnets Fe and FeSn, at 1.7 and 2.6 times the measured."}, "notes": ["BoltzTraP2 interpolated the bands from 952 irreducible k-points. The sums over the Fermi surface are at 300 K, without spin–orbit coupling. The plasma frequency is Drude's, unscreened. All electrons are taken to have one mean free path λ, which isn't calculated. Correlations that make electrons heavier are left out."], "structure": {"cell": {"a": 8.022, "c": 5.469}, "sites": [["Nb", "4d", "1/3", "2/3", 0], ["Nb", "6g", 0.2802, 0, 0.25], ["Al", "2b", 0, 0, 0], ["Al", "6g", 0.6162, 0, 0.25]], "relaxed_in": "r²SCAN", "starting_structure": "a guess, made by putting other elements into another crystal's structure, and relaxing or resizing it with learned potentials"}, "values": {"plasma_frequency_eV": 2.65, "rms_fermi_velocity_1e5_m_per_s": 3.0, "resistivity_times_mean_free_path_1e-16_ohm_m2": 22.3, "lowest_plasma_frequency_eV": 2.53, "highest_plasma_frequency_eV": 2.89, "resistivity_times_mean_free_path_along_best_axis_1e-16_ohm_m2": 19.7, "resistivity_times_mean_free_path_along_worst_axis_1e-16_ohm_m2": 24.0}, "ground_state": {"method": "r²SCAN", "program": "dft", "energy_above_hull_meV_per_atom": 63, "magnetic_order": "none"}, "notes_on_the_results": {"notes": ["The plasma frequency is 2.53 eV in the ab plane and 2.89 along c, with a root mean square of 2.65. On their own k-mesh, these sums have 0.51 states per eV and atom at the Fermi level.", "The resistivity times λ is 24.0 × 10⁻¹⁶ Ω m² in the ab plane and 19.7 along c, with a harmonic mean of 22.3."]}, "run_times": {"this_property": ["r²SCAN single point with band energies, 9 runs (18 atoms, 175 k-points): from 8 s (bands at 35 k-points) to 30 s (bands at 952 k-points) on 16 vCPUs (AMD EPYC), summing to 2.5 min.", "BoltzTraP2, band interpolation and Boltzmann transport, 5 runs (18 atoms, 8 bands): from 2 s (70 irreducible k-points) to 10 s (952 irreducible k-points) on 4 vCPUs (Intel Xeon), summing to 22 s.", "Together these used 42 vCPU-minutes."]}}